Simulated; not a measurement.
{"series": "Wet etching by H₂O₂ with HCl, as an oxidant, with 3 further water molecules: Si–H, with OH or F on the centre", "what_changes": "the number of F groups on the centre", "about": "These values are gathered from the members' own records, and the series may have further members that aren't given here. A pair of members is compared in the methods that have both. The methods disagree on it if two put it in opposite orders, each by more than any stated margin, and it's otherwise too close to tell if one is within that margin. Signs are counted likewise. A percentage is null where the mean size is within the margin. Agreement between methods doesn't show that they're right.", "quantities": [{"quantity": "the free-energy barrier at 25 °C, in kJ/mol, as the largest rise from the separate reactants, their complex or an intermediate", "methods_and_checks": ["Each cluster is a free molecule, whose name gives the bond that breaks after a dash, or as atoms 1 and 2 of its SMILES, and one step's rate isn't a film's etch rate. The functionals' values are def2-TZVPD single points by PySCF 2.15.1, in SMD water unless another continuum is named, on B3LYP-D4's structures, which a learned potential proposed, and with B3LYP-D4's vibrations. Any CCSD(T) is Psi4 1.11's DLPNO, with MP2's correction to the basis limit and ωB97M-V's solvation. The separate reactants are the cluster alone, and the etchant with its waters, each at 1 mol/L but for water, which is pure. Every method's barrier is along the path whose top is the lowest found by ωB97M-V, though it may start from a minimum beside that path, and every method's highest free energy is on that same path, which needn't be the lowest by the other methods. These calculations missed their check against measurements. ωB97M-V's barriers are 13 kJ/mol (17%) off on average for molecules in water, and order 49 of 53 clearly different pairs rightly, but its differences are about as far off as the measured ones are large. Against films' etch rates it's 27 kJ/mol (30%) off for Si, Ge and their compounds, and 44 (54%) too low for metals' oxides. It orders only 24 of 35 clear pairs of films rightly, and wrongly makes nitride faster than silica in dilute HF, and Ge slower than Si in H₂O₂.", "In our oxidations by peroxides, ωB97M-V is on average 14 kJ/mol (about 12% of the barrier) above CCSD(T) at 100 highest saddles whose O–O is over 1.7 Å, by up to 49, but on average level with it at 292 shorter ones. So a barrier with a long O–O is probably too high, and its choice between two mechanisms with unlike O–O lengths is unreliable.", "The products' complex is the lowest oxidised form that was found, which may lie further steps beyond the last saddle.", "The etchant's parts start together, and the cost of bringing them together from a dilute bath is left out."], "members": [{"member": "Si(OH)₃–H", "note": "Oxidation in several steps. Its zero leaves out the coming together of Cl⁻, H₃O⁺ and H₂O₂ from a dilute bath, whose free energy is +42 kJ/mol by ωB97M-V at 1 mol/L, from three waters round each.", "ωB97M-V": 111.8, "PBE0-D3(BJ)": 95.8, "r²SCAN-D4": 63.8, "LC-ωPBE-D3(BJ)": 126.4, "CCSD(T)": 107.3, "ωB97M-V in C-PCM": 105.4}, {"member": "SiF₃–H", "note": "Oxidation in several steps. Its zero leaves out the coming together of Cl⁻, H₃O⁺ and H₂O₂ from a dilute bath, whose free energy is +42 kJ/mol by ωB97M-V at 1 mol/L, from three waters round each.", "ωB97M-V": 96.0, "PBE0-D3(BJ)": 79.1, "r²SCAN-D4": 44.8, "LC-ωPBE-D3(BJ)": 111.5, "CCSD(T)": 93.2, "ωB97M-V in C-PCM": 107.3}], "agreement": {"margin": 4.0, "all methods": {"on_each_member's_sign": {"agree": 2, "disagree": 0}, "on_each_pair's_order": {"agree": 0, "disagree": 0, "too_close_to_tell": 1}}, "PBE0-D3(BJ) against ωB97M-V": {"on_each_member's_sign": {"agree": 2, "disagree": 0}, "on_each_pair's_order": {"agree": 1, "disagree": 0}, "mean_difference": -16.5, "mean_absolute_difference_as_percent_of_the_mean_size": 15.8, "mean_absolute_difference_in_changes_between_members_as_percent_of_their_mean_size": 5.7}, "r²SCAN-D4 against ωB97M-V": {"on_each_member's_sign": {"agree": 2, "disagree": 0}, "on_each_pair's_order": {"agree": 1, "disagree": 0}, "mean_difference": -49.6, "mean_absolute_difference_as_percent_of_the_mean_size": 47.7, "mean_absolute_difference_in_changes_between_members_as_percent_of_their_mean_size": 20.3}, "LC-ωPBE-D3(BJ) against ωB97M-V": {"on_each_member's_sign": {"agree": 2, "disagree": 0}, "on_each_pair's_order": {"agree": 1, "disagree": 0}, "mean_difference": 15.1, "mean_absolute_difference_as_percent_of_the_mean_size": 14.5, "mean_absolute_difference_in_changes_between_members_as_percent_of_their_mean_size": 5.7}, "CCSD(T) against ωB97M-V": {"on_each_member's_sign": {"agree": 2, "disagree": 0}, "on_each_pair's_order": {"agree": 1, "disagree": 0}, "mean_difference": -3.65, "mean_absolute_difference_as_percent_of_the_mean_size": 3.5, "mean_absolute_difference_in_changes_between_members_as_percent_of_their_mean_size": 10.8}, "ωB97M-V in C-PCM against ωB97M-V": {"on_each_member's_sign": {"agree": 2, "disagree": 0}, "on_each_pair's_order": {"agree": 0, "disagree": 0, "too_close_to_tell": 1}, "mean_difference": 2.45, "mean_absolute_difference_as_percent_of_the_mean_size": 8.5, "mean_absolute_difference_in_changes_between_members_as_percent_of_their_mean_size": 112.0}}}, {"quantity": "the path's highest free energy above the separate reactants at 25 °C, in kJ/mol", "methods_and_checks": ["Each cluster is a free molecule, whose name gives the bond that breaks after a dash, or as atoms 1 and 2 of its SMILES, and one step's rate isn't a film's etch rate. The functionals' values are def2-TZVPD single points by PySCF 2.15.1, in SMD water unless another continuum is named, on B3LYP-D4's structures, which a learned potential proposed, and with B3LYP-D4's vibrations. Any CCSD(T) is Psi4 1.11's DLPNO, with MP2's correction to the basis limit and ωB97M-V's solvation. The separate reactants are the cluster alone, and the etchant with its waters, each at 1 mol/L but for water, which is pure. Every method's barrier is along the path whose top is the lowest found by ωB97M-V, though it may start from a minimum beside that path, and every method's highest free energy is on that same path, which needn't be the lowest by the other methods. These calculations missed their check against measurements. ωB97M-V's barriers are 13 kJ/mol (17%) off on average for molecules in water, and order 49 of 53 clearly different pairs rightly, but its differences are about as far off as the measured ones are large. Against films' etch rates it's 27 kJ/mol (30%) off for Si, Ge and their compounds, and 44 (54%) too low for metals' oxides. It orders only 24 of 35 clear pairs of films rightly, and wrongly makes nitride faster than silica in dilute HF, and Ge slower than Si in H₂O₂.", "In our oxidations by peroxides, ωB97M-V is on average 14 kJ/mol (about 12% of the barrier) above CCSD(T) at 100 highest saddles whose O–O is over 1.7 Å, by up to 49, but on average level with it at 292 shorter ones. So a barrier with a long O–O is probably too high, and its choice between two mechanisms with unlike O–O lengths is unreliable.", "The products' complex is the lowest oxidised form that was found, which may lie further steps beyond the last saddle.", "The etchant's parts start together, and the cost of bringing them together from a dilute bath is left out."], "members": [{"member": "Si(OH)₃–H", "ωB97M-V": 111.8, "PBE0-D3(BJ)": 95.8, "r²SCAN-D4": 63.8, "LC-ωPBE-D3(BJ)": 126.4, "CCSD(T)": 107.3, "ωB97M-V in C-PCM": 105.4}, {"member": "SiF₃–H", "ωB97M-V": 96.0, "PBE0-D3(BJ)": 79.1, "r²SCAN-D4": 44.8, "LC-ωPBE-D3(BJ)": 111.5, "CCSD(T)": 93.2, "ωB97M-V in C-PCM": 107.3}], "agreement": {"margin": 4.0, "all methods": {"on_each_member's_sign": {"agree": 2, "disagree": 0}, "on_each_pair's_order": {"agree": 0, "disagree": 0, "too_close_to_tell": 1}}, "PBE0-D3(BJ) against ωB97M-V": {"on_each_member's_sign": {"agree": 2, "disagree": 0}, "on_each_pair's_order": {"agree": 1, "disagree": 0}, "mean_difference": -16.5, "mean_absolute_difference_as_percent_of_the_mean_size": 15.8, "mean_absolute_difference_in_changes_between_members_as_percent_of_their_mean_size": 5.7}, "r²SCAN-D4 against ωB97M-V": {"on_each_member's_sign": {"agree": 2, "disagree": 0}, "on_each_pair's_order": {"agree": 1, "disagree": 0}, "mean_difference": -49.6, "mean_absolute_difference_as_percent_of_the_mean_size": 47.7, "mean_absolute_difference_in_changes_between_members_as_percent_of_their_mean_size": 20.3}, "LC-ωPBE-D3(BJ) against ωB97M-V": {"on_each_member's_sign": {"agree": 2, "disagree": 0}, "on_each_pair's_order": {"agree": 1, "disagree": 0}, "mean_difference": 15.1, "mean_absolute_difference_as_percent_of_the_mean_size": 14.5, "mean_absolute_difference_in_changes_between_members_as_percent_of_their_mean_size": 5.7}, "CCSD(T) against ωB97M-V": {"on_each_member's_sign": {"agree": 2, "disagree": 0}, "on_each_pair's_order": {"agree": 1, "disagree": 0}, "mean_difference": -3.65, "mean_absolute_difference_as_percent_of_the_mean_size": 3.5, "mean_absolute_difference_in_changes_between_members_as_percent_of_their_mean_size": 10.8}, "ωB97M-V in C-PCM against ωB97M-V": {"on_each_member's_sign": {"agree": 2, "disagree": 0}, "on_each_pair's_order": {"agree": 0, "disagree": 0, "too_close_to_tell": 1}, "mean_difference": 2.45, "mean_absolute_difference_as_percent_of_the_mean_size": 8.5, "mean_absolute_difference_in_changes_between_members_as_percent_of_their_mean_size": 112.0}}}]}